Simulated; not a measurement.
{"property": "how strain changes a point defect's energies", "host": "β-Si3N4", "formula": "Si3N4", "defect": "Al on a site of Si paired with Al on a site of Si", "symbol": "Al_Si–Al_Si", "method": "Plane-wave PAW DFT, in a supercell of 168 sites with one k-point away from Γ, Gaussian smearing of 0.01 eV and no symmetry, at 0 K and without vibrations, dispersion or spin–orbit coupling. Each charge starts from its own lowest site, structure and spin, which a search of many sites, rebonded shapes and random moves had found in r²SCAN and HSE06, without strain and with an older build. HSE06 relaxed the atoms to 0.005 eV/Å without strain, and to 0.01 at each strain of the series. DD-r²SCAN and r²SCAN each moved the atoms again, without strain. Each method has its own lattice and elastic constants, and its cutoff's middle is 510 eV in HSE06, 570 eV in DD-r²SCAN and 570 eV in r²SCAN. DD-r²SCAN is a dielectric-dependent global hybrid on r²SCAN, whose 24.8% of exact exchange is the inverse of r²SCAN's optical permittivity. Each relaxed cell was searched for lower electronic states, with an open shell's net spin held. A strained one starts from the unstrained structure and magnetic order, so another form may come lower under strain. Dipoles come from the stress less the perfect supercell's, averaged over the defect's own symmetry. Charged formation energies have Kumagai and Oba's correction, with r²SCAN's static permittivity and its slope in the strain. Their dipoles take the band edge's own slope, in place of the program's estimated offset.", "known_error": "Against measurements, and as a share of their mean size, HSE06 missed the volumes of 12 dopants in Si, Ge, GaAs and diamond by 20% on average, the pressure shifts of 16 levels in Si, Ge, GaAs and InP by 19%, and the traceless dipoles of 6 defects in Si and diamond by 26%, with every clear sign right. Most of those levels' shifts are largely the band's own. No other host was checked, and so no oxide or nitride.", "definitions": "Strain and stress are positive in tension. The conventional cell's a lies along x and its b in the plane of x and y, and tensors are listed as xx, yy, zz, yz, xz and xy. The elastic dipole is minus the formation energy's slope in the strain, with the atoms' chemical potentials fixed. The relaxation volume is that energy's slope in the pressure, where 1 Å³ is 6.24 meV/GPa. It's the crystal's change of volume at a fixed number of sites. An atom's listed neighbours are only its nearest, and may leave out bonds that are over about a tenth longer. A charged defect's values depend on where its electrons go, and have the Fermi level tied to the valence band's top unless they name the conduction band. Where a strain splits either edge, dipoles and slopes take its mean, while the series takes the highest valence state and the lowest conduction one. Under biaxial strain the crystal is a film on the named plane with a free face, and under uniaxial stress a bar along the named direction with free sides, both by linear elasticity. Slopes are for the printed orientation under each equivalent plane or direction. The series takes at each sign the one that lowers the energy most, as if the defect could turn. Each charge is oriented and turned by itself, so the difference of two charges' printed slopes needn't be a level's. The values hold only for the printed form and its copies under the host's symmetry. Any form on an unlike site or along an unlike bond wasn't strained, though it can lie close in energy and have slopes of the other sign.", "notes": ["At the charge -2: In the search this pair lay above its separated parts at every Fermi level, so it isn't bound, and would last only while they can't move.", "All the methods share a supercell and k-point that needn't have the host's symmetry. Where an unpaired electron has nearly equal orbitals to choose from, that can pick one or turn the dipole."], "host_crystal": {"space_group": "P6_3/m", "a_b_c_Å": {"HSE06": [7.598, 7.598, 2.903], "DD-r²SCAN": [7.566, 7.566, 2.892], "r²SCAN": [7.605, 7.605, 2.906]}, "volume_per_atom_Å3": {"HSE06": 10.36, "DD-r²SCAN": 10.24, "r²SCAN": 10.4}, "bulk_modulus_GPa": {"HSE06": 257, "DD-r²SCAN": 269, "r²SCAN": 254}, "elastic_constants_in_HSE06_GPa": {"C11": 439, "C12": 199, "C13": 116, "C33": 571, "C44": 109, "C66": 120}, "band_gap_eV": {"HSE06": 5.78, "DD-r²SCAN": 7.01, "r²SCAN": 4.99}, "gap_under_pressure_meV_per_GPa": {"HSE06": 13.8, "DD-r²SCAN": 14.1, "r²SCAN": 14.4}, "dipole_to_add_per_unit_charge_for_the_conduction_band_in_HSE06_eV": [-4.3, -4.3, 21.1, 0.0, 0.0, 0.0]}, "states": [{"charge": 0, "net_spin_μB": 0, "structure_in_HSE06": {"point_group_within_0.1_Å": "1", "in_words": "One Al has 3 N at 1.80 to 1.82 Å and 1 N at 1.98 Å, and lies on a site of Si, which in the perfect crystal has 4 neighbours at a mean 1.73 Å. One Al has 3 N at 1.80 to 1.81 Å and 1 N at 1.98 Å, and lies on a site of Si, which in the perfect crystal has 4 neighbours at a mean 1.73 Å. The host's other largest moves are N by 0.74 Å and N by 0.59 Å.", "nearest_atoms_Å": ["Al 0.60 -1.45 0.00", "Al -0.59 1.45 0.00", "N -0.25 -2.00 -1.48", "N -0.66 2.46 -1.49", "N -1.98 0.28 0.05", "N 2.29 -2.10 0.05", "N -0.24 -1.87 1.56", "N -0.53 2.37 1.56", "N 0.92 0.38 -0.68", "N 0.87 0.35 -2.27"]}, "Bader_charges_and_volumes_in_HSE06": "Al +2.50 e and 3.7 Å³; Al +2.50 e and 3.7 Å³; the perfect host's N -2.39 e and 15.7 Å³; the perfect host's Si +3.19 e and 3.2 Å³", "elastic_dipole_eV": {"HSE06": [14.1, 16.5, 0.5, -1.7, -2.3, 1.3], "DD-r²SCAN": [14.7, 17.2, 0.4, -1.7, -2.3, 1.4], "r²SCAN": [14.8, 17.1, 0.7, -1.6, -2.1, 1.3]}, "relaxation_volume_Å3": {"HSE06": 6.7, "DD-r²SCAN": 6.7, "r²SCAN": 7.1}, "slopes_of_the_formation_energy": {"meV_per_%_of_biaxial_strain": {"(0 0 1)": {"HSE06": -304, "DD-r²SCAN": -318, "r²SCAN": -316}}, "meV_per_%_of_strain_under_uniaxial_stress": {"[1 0 0]": {"HSE06": -71, "DD-r²SCAN": -74, "r²SCAN": -75}, "[1 1 0]": {"HSE06": -113, "DD-r²SCAN": -118, "r²SCAN": -116}, "[0 1 0]": {"HSE06": -80, "DD-r²SCAN": -83, "r²SCAN": -83}}}}, {"charge": -1, "net_spin_μB": 1, "structure_in_HSE06": {"point_group_within_0.04_Å": "m", "in_words": "One Al has 4 N at 1.82 to 1.87 Å, and lies on a site of Si, which in the perfect crystal has 4 neighbours at a mean 1.73 Å. One Al has 4 N at 1.81 to 1.87 Å, and lies on a site of Si, which in the perfect crystal has 4 neighbours at a mean 1.73 Å. The largest moments, in μB, are 0.65 on N.", "nearest_atoms_Å": ["Al 0.60 -1.46 0.00", "Al -0.60 1.46 0.00", "N -0.24 -1.91 -1.54", "N -0.57 2.40 -1.55", "N -2.01 0.31 0.00", "N 2.29 -2.14 0.00", "N -0.24 -1.91 1.54", "N -0.57 2.40 1.55", "N 0.93 0.38 0.00"]}, "Bader_charges_and_volumes_in_HSE06": "Al +2.51 e and 3.6 Å³; Al +2.51 e and 3.6 Å³", "elastic_dipole_eV": {"HSE06": [14.7, 16.4, 14.6, 0.0, 0.0, 1.6], "DD-r²SCAN": [15.1, 16.9, 15.5, 0.0, 0.0, 1.7], "r²SCAN": [14.6, 16.3, 14.0, 0.0, 0.0, 1.6]}, "relaxation_volume_Å3": {"HSE06": 9.5, "DD-r²SCAN": 9.4, "r²SCAN": 9.5}, "relaxation_volume_with_the_Fermi_level_at_the_conduction_band_Å3": {"HSE06": 7.3, "DD-r²SCAN": 7.2, "r²SCAN": 7.2}, "slopes_of_the_formation_energy": {"meV_per_%_of_biaxial_strain": {"(0 0 1)": {"HSE06": -251, "DD-r²SCAN": -257, "r²SCAN": -254}}, "meV_per_%_of_strain_under_uniaxial_stress": {"[1 0 0]": {"HSE06": -60, "DD-r²SCAN": -62, "r²SCAN": -61}, "[1 1 0]": {"HSE06": -99, "DD-r²SCAN": -102, "r²SCAN": -99}, "[0 1 0]": {"HSE06": -59, "DD-r²SCAN": -59, "r²SCAN": -60}}}}, {"charge": -2, "net_spin_μB": 0, "structure_in_HSE06": {"point_group_within_0.1_Å": "1", "in_words": "One Al has 4 N at 1.78 to 1.84 Å, and lies on a site of Si, which in the perfect crystal has 4 neighbours at a mean 1.73 Å. One Al has 4 N at 1.79 to 1.84 Å, and lies on a site of Si, which in the perfect crystal has 4 neighbours at a mean 1.73 Å.", "nearest_atoms_Å": ["Al 0.12 -1.34 0.73", "Al -0.12 1.34 -0.73", "N 0.10 -0.43 -0.81", "N 1.57 2.04 -0.71", "N 1.56 -2.47 0.76", "N -1.35 -2.44 0.74", "N -0.98 1.84 -2.28", "N 0.09 -0.36 2.29", "N -0.97 1.81 0.84"]}, "Bader_charges_and_volumes_in_HSE06": "Al +2.51 e and 3.5 Å³; Al +2.51 e and 3.5 Å³", "elastic_dipole_eV": {"HSE06": [13.4, 13.7, 19.5, 0.6, -0.1, -1.2], "DD-r²SCAN": [13.8, 14.2, 20.1, 0.6, -0.1, -1.3], "r²SCAN": [13.4, 13.7, 19.2, 0.6, -0.1, -1.2]}, "relaxation_volume_Å3": {"HSE06": 9.6, "DD-r²SCAN": 9.5, "r²SCAN": 9.7}, "relaxation_volume_with_the_Fermi_level_at_the_conduction_band_Å3": {"HSE06": 5.2, "DD-r²SCAN": 5.0, "r²SCAN": 5.0}, "slopes_of_the_formation_energy": {"meV_per_%_of_biaxial_strain": {"(0 0 1)": {"HSE06": -192, "DD-r²SCAN": -199, "r²SCAN": -195}}, "meV_per_%_of_strain_under_uniaxial_stress": {"[1 0 0]": {"HSE06": -54, "DD-r²SCAN": -55, "r²SCAN": -54}, "[1 1 0]": {"HSE06": -41, "DD-r²SCAN": -43, "r²SCAN": -43}, "[0 1 0]": {"HSE06": -71, "DD-r²SCAN": -74, "r²SCAN": -72}}}}], "levels": [{"transition": "(0/-1)", "notes": ["In r²SCAN it lies outside the gap."], "above_the_valence_band_eV": {"HSE06": 0.55, "DD-r²SCAN": 0.8, "r²SCAN": -0.33}, "growth_of_its_distance_from_the_valence_band_meV_per_GPa": {"HSE06": 18, "DD-r²SCAN": 17, "r²SCAN": 15}, "growth_of_its_distance_from_the_conduction_band_meV_per_GPa": {"HSE06": -4, "DD-r²SCAN": -3, "r²SCAN": 0}}, {"transition": "(-1/-2)", "notes": ["These charges' lowest forms are different centres, on unlike sites, along unlike axes or with their parts exchanged. So this level and its shifts hold only if the defect can move from one to the other."], "above_the_valence_band_eV": {"HSE06": 1.59, "DD-r²SCAN": 2.2, "r²SCAN": 1.07}, "growth_of_its_distance_from_the_valence_band_meV_per_GPa": {"HSE06": 0, "DD-r²SCAN": 0, "r²SCAN": 1}, "growth_of_its_distance_from_the_conduction_band_meV_per_GPa": {"HSE06": 13, "DD-r²SCAN": 14, "r²SCAN": 13}}], "agreement_of_the_methods": "Each of the defect's volumes and slopes has 3 methods. Of the 19 that aren't close to zero, they agree on every sign, and their range is a median 4% of the largest size. They agree on the order of the charges' volumes.", "series_in_HSE06": {"hydrostatic_pressure": {"volume_change_%": [-1.5, 0.0, 1.5], "pressure_GPa": [3.96, 0.0, -3.74], "band_gap_eV": [5.837, 5.784, 5.731], "charge_0": {"change_in_formation_energy_meV": [158, 0, -165], "mean_distance_from_Al_to_its_4_nearest_N_Å": [1.841, 1.851, 1.861]}, "charge_-1": {"change_in_formation_energy_meV": [230, 0, -230], "mean_distance_from_Al_to_its_4_nearest_N_Å": [1.819, 1.829, 1.839]}, "charge_-2": {"change_in_formation_energy_meV": [232, 0, -233], "mean_distance_from_Al_to_its_4_nearest_N_Å": [1.816, 1.826, 1.836]}, "(0/-1)_above_the_valence_band_eV": [0.617, 0.546, 0.48], "(-1/-2)_between_different_centres_above_the_valence_band_eV": [1.59, 1.588, 1.585]}, "biaxial_strain_on_(0 0 1)": {"strain_%": [-2.0, -1.0, 0.0, 1.0, 2.0], "stress_GPa": [-12.24, -6.02, 0.0, 5.8, 11.34], "volume_change_per_unit_strain": 1.59, "band_gap_eV": [5.433, 5.61, 5.784, 5.918, 5.763], "rise_of_the_valence_top_beyond_its_mean_slope_meV": [2, 1, 0, 1, 4], "charge_0": {"change_in_formation_energy_meV": [538, 287, 0, -320, -669], "mean_distance_from_Al_to_its_4_nearest_N_Å": [1.833, 1.841, 1.851, 1.861, 1.87]}, "charge_-1": {"change_in_formation_energy_meV": [470, 244, 0, -259, -533], "mean_distance_from_Al_to_its_4_nearest_N_Å": [1.809, 1.819, 1.829, 1.839, 1.849]}, "charge_-2": {"change_in_formation_energy_meV": [363, 188, 0, -199, -410], "mean_distance_from_Al_to_its_4_nearest_N_Å": [1.807, 1.817, 1.826, 1.836, 1.847]}, "(0/-1)_above_the_valence_band_eV": [0.478, 0.502, 0.546, 0.607, 0.682], "(-1/-2)_between_different_centres_above_the_valence_band_eV": [1.481, 1.532, 1.588, 1.648, 1.711]}, "uniaxial_stress_along_[1 0 0]_unless_another_is_named": {"strain_%": [-1.0, 0.0, 1.0], "stress_GPa": [-3.38, 0.0, 3.43], "volume_change_per_unit_strain": 0.46, "band_gap_eV": [5.732, 5.784, 5.831], "charge_0": {"direction": ["[1 0 0]", null, "[1 1 0]"], "change_in_formation_energy_meV": [64, 0, -118], "mean_distance_from_Al_to_its_4_nearest_N_Å": [1.849, 1.851, 1.854]}, "charge_-1": {"direction": ["[0 1 0]", null, "[1 1 0]"], "change_in_formation_energy_meV": [53, 0, -103], "mean_distance_from_Al_to_its_4_nearest_N_Å": [1.826, 1.829, 1.832]}, "charge_-2": {"direction": ["[1 1 0]", null, "[0 1 0]"], "change_in_formation_energy_meV": [34, 0, -77], "mean_distance_from_Al_to_its_4_nearest_N_Å": [1.824, 1.826, 1.829]}, "(0/-1)_above_the_valence_band_eV": [0.535, 0.546, 0.56], "(-1/-2)_between_different_centres_above_the_valence_band_eV": [1.568, 1.588, 1.614]}}, "run_times": ["HSE06 relaxation and search for lower states of the perfect supercell, in the DFT code (168 atoms): 25 s on one H200.", "HSE06 relaxation and search for lower states, in the DFT code, 3 runs (168 atoms): 23 to 24 s each on one H100.", "HSE06 relaxations and searches for lower states under strain of the perfect supercell, in the DFT code, 4 runs (168 atoms): 36 to 72 s each on one H200.", "HSE06 relaxations and searches for lower states under strain of the perfect supercell, in the DFT code (168 atoms): 38 s on one H100.", "HSE06 relaxations and searches for lower states under strain, in the DFT code, 3 runs (168 atoms): 126 to 133 s each on one H100.", "DD-r²SCAN relaxation and search for lower states of the perfect supercell, in the DFT code (168 atoms): 33 s on one H100.", "DD-r²SCAN relaxation and search for lower states, in the DFT code, 3 runs (168 atoms): 30 to 33 s each on one H100.", "r²SCAN relaxation and search for lower states of the perfect supercell, in the DFT code (168 atoms): 95 s on 8 vCPUs (AMD EPYC).", "r²SCAN relaxation and search for lower states, in the DFT code, 3 runs (168 atoms): 139 to 184 s each on 8 vCPUs (AMD EPYC 9755)."]}